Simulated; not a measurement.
{"property": "ideal tensile strength", "host": "Si3N4", "host_structure": "α-Si3N4-type", "load": "tension along [0 0 0 1]", "series": ["Ideal strengths of α-Si3N4-type Si3N4", "The ideal strength of α-Si3N4-type crystals in tension along [0 0 0 1]"], "definition": "The crystal is stretched along [0 0 0 1], which is z, with its atoms and the other five stresses relaxed. The x axis is along [1 -1 0 0]. The ideal strength is the first peak of the true stress against the engineering strain, along a path that keeps the cell's periodicity and the symmetry that the load leaves. It is an upper bound for a crystal with no defects, and real ones usually fail far below it.", "method": "r²SCAN, PBEsol and RPBE each relaxed the crystal and followed its own path, in VASP 6.6.1 (a patched build), in a cell of 28 atoms with 96 k-points and Gaussian smearing of 0.07 eV. All values are from plane waves to 600 eV and the PAW datasets Si and N_GW_new. Stresses were corrected for the basis's Pulay stress. An optimiser of ours relaxed whatever the load's symmetry leaves free, until what was left should change the stress by about 1% or 0.02 GPa, though a point, even the peak, can be some 6% high where the crystal is about to give way. The highest point was then nudged, within that symmetry, and relaxed again more tightly. A fall of under 2% or 0.03 GPa isn't counted as a peak. The peak is the highest calculated point, so its strain can be off by half a step, and its stress can be about 2% low. HSE06 is a single point at r²SCAN's peak, on 12 k-points. Its stress is the slope of its energy along that path, with r²SCAN's change to the finer mesh added, so it only estimates its own peak. The runs had no spin. r²SCAN's path was tested near its highest stress, and further back if it was unstable there. The test took the phonons by finite displacements (Phonopy), at Γ alone, and long waves in every direction from the elastic constants under that stress. It misses instabilities at other wavevectors, and any that has healed by that strain. Wavevectors are in the conventional cell's reciprocal vectors. Gaps are those on the k-mesh. There is no spin–orbit coupling, zero-point motion or temperature.", "known_errors": "On the cases calculated so far, the main method missed its check against published measurements, most of them taken from abstracts or at second hand: the limit in tension should be at least the strength of the best whiskers, nanowires and sheets, and was 2.4 times that at the median of 31 axes. But it was over 10% below in 5, mostly fcc metals along [1 1 0], whose measurements are themselves doubtful. Over all, the order was right in 84% of the pairs whose measurements differ by over 30%. In a sample of cases, a finer k-mesh with less smearing moved most peaks by under 1%, but several metals' by up to 7%. Where a curve pauses, the mesh can also decide whether that pause counts as the first peak, and so change the value severalfold. Single points in a second code, our DFT code, on the same structures gave most peak stresses within 2%, and all over 1 GPa within 6%. Where PBEsol's peak was estimated in the same way as HSE06's, as a test, it missed that functional's own by 1% at the median, but by over 10% in a few cases.", "peak_stress_GPa": {"r2SCAN": 61.6, "PBEsol": 57.0, "RPBE": 53.1, "HSE06": 63.4}, "agreement": "The methods span 10.3 GPa, or 18% of their mean size.", "strain_at_the_peak_percent": {"r2SCAN": 25.0, "PBEsol": 27.5, "RPBE": 25.0}, "how_the_path_ends": {"r2SCAN, PBEsol and RPBE": "The stress passes through a smooth peak."}, "earlier_instability": "In r²SCAN no tested phonon or long wave is clearly unstable at a strain of 22.5%, where the stress is 98% of its highest.", "peak_stress_over_modulus_under_this_load_r2SCAN": 0.146, "unstrained_crystal": {"space_group": "P31c (159)", "conventional_cell_to_which_the_indices_refer": {"r2SCAN": {"a_ang": 7.75, "c_ang": 5.617, "gamma": 120.0}, "PBEsol": {"a_ang": 7.775, "c_ang": 5.636, "gamma": 120.0}, "RPBE": {"a_ang": 7.845, "c_ang": 5.686, "gamma": 120.0}}, "modulus_under_this_load_from_the_elastic_constants_r2SCAN_GPa": 422, "the_same_from_a_parabola_through_the_path's_first_three_points_r2SCAN_GPa": 423, "structure_r2SCAN": {"cell_ang": [[6.711, 3.875, 0.0], [-6.711, 3.875, 0.0], [0.0, 0.0, 5.617]], "atoms_ang": ["Si -2.889 2.304 3.695", "Si -0.550 4.096 3.695", "Si -3.272 5.225 3.695", "Si 2.889 2.304 0.886", "Si 0.550 4.096 0.886", "Si 3.272 5.225 0.886", "Si 0.579 1.630 2.528", "Si 5.011 3.561 2.528", "Si 1.122 6.433 2.528", "Si -0.579 1.630 5.336", "Si -5.011 3.561 5.336", "Si -1.122 6.433 5.336", "N 0.305 4.902 2.418", "N 2.313 1.688 2.418", "N 4.093 5.034 2.418", "N -0.305 4.902 5.227", "N -2.313 1.688 5.227", "N -4.093 5.034 5.227", "N -0.023 2.453 3.912", "N -2.113 6.504 3.912", "N -4.576 2.668 3.912", "N 0.023 2.453 1.103", "N 2.113 6.504 1.103", "N 4.576 2.668 1.103", "N -2.237 3.875 3.383", "N 2.237 3.875 0.574", "N 0.000 0.000 2.532", "N 0.000 0.000 5.340"]}}, "path_r2SCAN": {"columns": ["strain_percent", "stress_GPa", "energy_meV_per_atom", "volume_change_percent", "strain_along_x_percent", "strain_along_y_percent", "the_Si–N_bond_that_stretches_most_ang", "gap_eV"], "rows": ["0.0 | 0.01 | 0.0 | 0.0 | 0.0 | 0.0 | 1.737 | 5.34", "1.0 | 4.18 | 1.4 | 0.6 | -0.2 | -0.2 | 1.743 | 5.45", "2.5 | 10.2 | 8.3 | 1.4 | -0.5 | -0.5 | 1.752 | 5.6", "5.0 | 19.6 | 32.2 | 2.7 | -1.1 | -1.1 | 1.769 | 5.43", "7.5 | 28.1 | 70.1 | 4.0 | -1.6 | -1.6 | 1.788 | 5.07", "10.0 | 35.8 | 120.4 | 5.3 | -2.2 | -2.2 | 1.809 | 4.61", "12.5 | 42.6 | 181.3 | 6.6 | -2.7 | -2.7 | 1.833 | 4.18", "15.0 | 48.5 | 251.2 | 7.8 | -3.2 | -3.2 | 1.858 | 3.79", "17.5 | 53.3 | 328.6 | 9.0 | -3.7 | -3.7 | 1.887 | 3.41", "20.0 | 57.2 | 411.6 | 10.0 | -4.2 | -4.2 | 1.918 | 3.05", "22.5 | 60.2 | 498.8 | 11.0 | -4.8 | -4.8 | 1.956 | 2.73", "25.0 | 61.6 | 588.2 | 12.1 | -5.3 | -5.3 | 2.021 | 2.42", "27.5 | 61.0 | 677.5 | 12.9 | -5.9 | -5.9 | 2.109 | 2.16", "30.0 | 58.1 | 763.1 | 14.1 | -6.3 | -6.3 | 2.223 | 1.9"]}, "tests_of_stability_r2SCAN": {"columns": ["strain_percent", "lowest_phonon", "stiffness_of_the_softest_long_wave_GPa"], "rows": ["22.5 | 5.44 THz at Γ | 54.2"]}, "path_PBEsol_strain_percent_and_stress_GPa": "0.0 0.0; 1.0 3.78; 2.5 9.25; 5.0 17.8; 7.5 25.6; 10.0 32.7; 12.5 39.0; 15.0 44.3; 17.5 48.8; 20.0 52.4; 22.5 55.2; 25.0 56.9; 27.5 57.0; 30.0 56.1; 32.5 49.4", "path_RPBE_strain_percent_and_stress_GPa": "0.0 0.01; 1.0 3.73; 2.5 9.06; 5.0 17.5; 7.5 25.1; 10.0 31.8; 12.5 37.7; 15.0 42.7; 17.5 46.9; 20.0 50.0; 22.5 52.3; 24.3 53.0; 25.0 53.1; 25.6 53.0; 26.2 52.7; 26.9 51.8; 27.5 51.1", "at_the_highest_stress_r2SCAN": {"space_group": "P31c (159)", "stresses_xx_yy_zz_yz_xz_xy_GPa_tension_positive": [0.02, 0.02, 61.6, 0.0, 0.0, 0.0], "bonds_in_the_cell_with_their_lengths_unstrained_and_here_ang": ["6 Si–N: 1.74 to 2.02", "6 Si–N: 1.74 to 1.94", "6 Si–N: 1.75 to 1.95", "6 Si–N: 1.72 to 1.86", "6 Si–N: 1.73 to 1.73", "6 Si–N: 1.74 to 1.73", "6 Si–N: 1.74 to 1.72", "6 Si–N: 1.73 to 1.71"], "structure": {"cell_ang": [[6.356, 3.67, 0.0], [-6.356, 3.67, 0.0], [0.0, 0.0, 7.022]], "atoms_ang": ["Si -2.757 2.082 4.682", "Si -0.424 3.911 4.682", "Si -3.175 5.017 4.682", "Si 2.757 2.082 1.171", "Si 0.424 3.911 1.171", "Si 3.175 5.017 1.171", "Si 0.524 1.622 3.132", "Si 4.689 3.313 3.132", "Si 1.143 6.074 3.132", "Si -0.524 1.622 6.643", "Si -4.689 3.313 6.643", "Si -1.143 6.074 6.643", "N 0.323 4.551 3.015", "N 2.253 1.674 3.015", "N 3.780 4.784 3.015", "N -0.323 4.551 6.526", "N -2.253 1.674 6.526", "N -3.780 4.784 6.526", "N 0.070 2.265 4.821", "N -1.997 6.268 4.821", "N -4.429 2.476 4.821", "N -0.070 2.265 1.310", "N 1.997 6.268 1.310", "N 4.429 2.476 1.310", "N -2.119 3.670 4.416", "N 2.119 3.670 0.905", "N 0.000 0.000 3.101", "N 0.000 0.000 6.612"]}}, "gaps_there_on_HSE06's_mesh_eV": {"HSE06": 3.21, "r2SCAN": 2.45}, "run_times": ["r²SCAN relaxation of the crystal, in VASP (28 atoms): 743 s on 32 vCPUs (AMD EPYC).", "r²SCAN relaxations along the path, in VASP, 2 runs (28 atoms): 335 to 1,298 s each on 32 vCPUs (AMD EPYC, Intel Xeon).", "HSE06 single point at the peak, in VASP (28 atoms): 340 s on 32 vCPUs (Intel Xeon).", "r²SCAN single point at the peak, in VASP (28 atoms): 35 s on 32 vCPUs (AMD EPYC).", "r²SCAN phonons and stiffness of the unstrained crystal, in VASP (28 atoms): 5,299 s on 32 vCPUs (AMD EPYC).", "r²SCAN phonons and stiffness of the strained crystal, in VASP (28 atoms): 3,373 s on 32 vCPUs (AMD EPYC).", "PBEsol relaxation of the crystal, in VASP (28 atoms): 200 s on 32 vCPUs (Intel Xeon).", "PBEsol relaxations along the path, in VASP (28 atoms): 1,108 s on 32 vCPUs (Intel Xeon).", "RPBE relaxation of the crystal, in VASP (28 atoms): 281 s on 32 vCPUs (Intel Xeon).", "RPBE relaxations along the path, in VASP, 2 runs (28 atoms): 1,066 to 1,367 s each on 32 vCPUs (AMD EPYC, Intel Xeon)."]}